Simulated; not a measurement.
{"material": "I4/mmm HfH₂(112) on R-3c Al₂O₃(0001)", "family": "metals on semiconductors and insulators", "design": {"substrate": "Al2O3", "film": "HfH2", "fit": 1}, "method": "One abrupt interface between two stoichiometric slabs in vacuum, at 0 K, with the film strained to the substrate. Indices are on the axes of each space group's standard setting. Each crystal was relaxed beforehand in r²SCAN+rVV10 in VASP. The learned potential PET-MAD ranked its faces and endings, and with D3 chose the arrangement, and but for magnetic metals and some other magnets set the film's thinning and inner displacements and each slab's far face, which DFT holds as they are. r²SCAN+rVV10 in our DFT code (PAW, 480 eV, dipole correction) relaxed up to 6 Å on each side of the interface, and the same atoms of each slab alone, for up to three pairs of endings. The values are those of the pair with the highest work of separation less the cost of its two cuts, which is the potential's less what the bare slabs gain in DFT. Band edges are those of the unstrained bulk crystals in HSE06, plus any spin–orbit shift from r²SCAN in VASP, lined up by the atoms' potentials in each slab's middle, and followed to the interface along any field there.", "check_against_measurements": {"summary": "The barriers were compared with published measurements on 249 pairs, whatever face was measured and with a pair's two barriers related by its measured gap, and were 0.45 eV off for electrons and 0.53 for holes (root mean square), with the largest misses on wide gaps. Their differences between two substrates under one metal beat predicting none, though for electrons only narrowly without the gaps of over 5 eV, but those between two metals on one substrate didn't: they were 0.44 eV off against 0.38, though 70% of those measured at 0.2 eV or more had the right sign. The works were compared with those of 62 pairs, mostly from liquid drops on ceramics or glass and then raised by 28% (the median by which the solid metals' calculated surface energies exceed their liquids' measured surface tensions), and were 0.76 J/m² too high on average, most of all on nitrides, SiC and diamond, and their differences were worse than predicting none (1.04 against 0.54 J/m²). The dipole is unchecked. Where two metals' barriers were calculated to differ by 0.65 eV or more, the measured difference was typically a third of that, so a ranking of metals is the calculation's, and may not hold in real contacts. The 25 electron barriers that were calculated at 0.6 eV or less, with 1.5 eV or more for holes, were 0.5 eV too low on average. About a fifth of the library was added after this comparison: most of its magnets, ordered alloys and semimetals, every crystal of over 24 atoms, and those with Pr, Nd or a noble gas. Eleven electron barriers with those metals, seven of them Cr's, were then 0.77 eV off, or 0.43 without Cr on BN, which was 2.2 eV too low. Three more were stopped unfinished.", "properties": {"electron barrier": {"bar": "missed, with an error in a change of substrate of 0.63 eV, against a bar of 0.40 and 1.31 for predicting no change", "least_change_taken_as_resolved": "0.65 eV"}, "hole barrier": {"bar": "missed, with an error in a change of substrate of 0.80 eV, against a bar of 0.40 and 1.71 for predicting no change", "least_change_taken_as_resolved": "0.8 eV"}}, "failed": {"a barrier's change between two metals on one substrate": "an error of 0.44 eV, against a bar of 0.40 and 0.38 for predicting no change", "work of separation": "an error in a change of 1.04 J/m², against a bar of 0.45 and 0.54 for predicting no change"}}, "known_limit": "Against measurements of liquid metals on crystals with a gap, this method's works of separation did worse than predicting no change. They are those of ideal, clean faces, and can be many times the measured ones, above all on diamond, SiC and nitrides. Our DFT code often warns that a k-mesh, which is shifted off Γ, lacks the crystal's symmetry. For 107 bulk crystals with that warning, the HSE06 gaps were within 0.1 eV of VASP's. Its effect on the slabs is untested.", "warnings": ["Nothing tests how far the two crystals would react in time, or whether this interface could be grown. Other faces, endings or oxygen contents can give very different values."], "substrate": {"formula": "Al2O3", "space_group": "R-3c", "lattice_lengths_A": [4.749, 4.749, 12.952], "face": "(0001)", "cells_in_the_ending": 1, "outer_planes_before_relaxing": "Al, O₃ at 0.8 Å, Al at 1.7 Å, Al at 2.2 Å", "on_the_relaxed_bare_face": "each element's outermost atom lies at a depth of 0.0 Å for Al and 0.2 Å for O", "hse06_gap_eV": 8.2, "r2scan_rvv10_gap_without_spin_orbit_coupling_eV": 7.18, "spin_orbit_coupling_included": false, "bare_ionisation_energy_eV": 7.6, "bare_electron_affinity_eV": -0.6}, "film": {"formula": "HfH2", "space_group": "I4/mmm", "lattice_lengths_A": [3.45, 3.45, 4.309], "face": "(112)", "cells_in_the_ending": 1, "outer_planes_before_relaxing": "HfH₂, HfH₂ at 1.6 Å", "on_the_relaxed_bare_face": "each element's outermost atom lies at a depth of 0.0 Å for H and 0.3 Å for Hf", "note": "The lattice lengths are the unstrained crystal's, and the bare levels the strained film's.", "bare_work_function_eV": 3.35}, "fit": "5 cells of HfH₂(112) on 4 of Al₂O₃(0001), with [1-10] along [1-210], in 78.1 Å² and 265 atoms; the film is strained by +1.1% and −2.7% in the plane and +1.5% along its normal", "values": {"electron_barrier_eV": 3.37, "hole_barrier_eV": 4.83, "work_of_separation_J_per_m2": 1.61, "shortest_distance_across_A": 1.87, "interface_dipole_eV": 0.58}, "standard_errors": {}, "definitions": {"electron_barrier_eV": "The substrate's conduction edge less the Fermi level.", "hole_barrier_eV": "The Fermi level less the substrate's valence edge.", "work_of_separation_J_per_m2": "The energy to part the interface into two relaxed slabs, with the film still strained.", "shortest_distance_across_A": "The shortest distance between an atom of the substrate and one of the film.", "interface_dipole_eV": "How far joining raises the film's levels against the substrate's, from where a common vacuum level puts them."}, "search": ["the learned potential PET-MAD, with D3's dispersion, relaxed 32 placings, and has a work of separation of 1.73 J/m² for this one", "Al₂O₃ ends, before relaxing and in one cell of its face, in Al, O₃ at 0.8 Å, Al at 1.7 Å, Al at 2.2 Å", "HfH₂ ends, before relaxing and in one cell of its face, in HfH₂, HfH₂ at 1.6 Å"], "other_endings": [], "bonding": "shortest distance across 1.87 Å (H–Al, the film's atom first); contacts within 1.17 times their covalent radii and 0.7 Å of both atoms' shortest: Hf–O 7.7 per nm² at 2.25–2.39 Å, Hf–Al 3.8 per nm² at 2.63–2.75 Å", "structure": {"cell_A": [[4.749, 0.0, 0.0], [0.0, 16.451, 0.0], [0.0, 0.0, 40.96]], "symbols": "Al O O O Al Al O O O Al Al O O O Al Al O O O Al Al O O O Al Al O O O Al Al O O O Al Al O O O Al Al O O O Al Al O O O Al Al O O O Al Al O O O Al Al O O O Al Al O O O Al Al O O O Al Al O O O Al Al O O O Al Al O O O Al Al O O O Al Al O O O Al Al O O O Al Al O O O Al Al O O O Al Al O O O Al Al O O O Al Al O O O Al Al O O O Al Al O O O Al Al O O O Al Al O O O Al Al O O O Al Al O O O Al Hf H H Hf H H Hf H H Hf H H Hf H H Hf H H Hf H H Hf H H Hf H H Hf H H Hf H H Hf H H Hf H H Hf H H Hf H H Hf H H Hf H H Hf H H Hf H H Hf H H Hf H H Hf H H Hf H H Hf H H Hf H H Hf H H Hf H H Hf H H Hf H H Hf H H Hf H H Hf H H Hf H H Hf H H Hf H H", "substrate_atoms": 160, "positions_from_the_learned_potential_A": [[0.0, 2.74, 6.65], [0.8, 1.27, 6.84], [0.87, 4.17, 6.84], [3.07, 2.78, 6.84], [2.37, 1.37, 7.73], [2.37, 4.11, 7.99], [1.64, 0.09, 8.99], [3.85, 1.37, 8.99], [1.63, 2.65, 8.99], [0.0, 2.74, 9.87], [2.37, 1.37, 10.32], [0.73, 4.0, 11.17], [3.29, 2.74, 11.17], [0.73, 1.48, 11.17], [2.37, 4.11, 12.01], [0.0, 2.74, 12.49], [1.65, 2.85, 13.33], [3.83, 4.11, 13.33], [4.02, 1.26, 13.33], [2.37, 1.37, 14.16], [0.0, 0.0, 14.65], [3.1, 2.63, 15.49], [0.92, 1.37, 15.49], [3.1, 0.11, 15.49], [4.75, 2.74, 16.32], [2.37, 1.37, 16.81], [4.02, 1.48, 17.64], [1.45, 2.74, 17.64], [4.02, 4.0, 17.64], [2.37, 4.1, 18.47], [4.74, 2.74, 18.96], [0.74, 1.25, 19.77], [0.88, 4.15, 19.79], [3.1, 2.88, 19.8], [2.33, 1.37, 20.8], [4.71, 0.02, 21.02], [1.49, 0.07, 21.96], [3.85, 1.34, 21.85], [1.62, 2.72, 21.86], [4.72, 2.74, 22.38], [2.38, 6.86, 6.65], [3.18, 5.38, 6.84], [3.25, 8.29, 6.84], [0.7, 6.89, 6.84], [0.0, 5.48, 7.73], [0.0, 8.23, 7.99], [4.01, 4.2, 8.99], [1.48, 5.48, 8.99], [4.01, 6.76, 8.99], [2.37, 6.85, 9.87], [4.75, 5.48, 10.32], [3.1, 8.11, 11.17], [0.92, 6.85, 11.17], [3.1, 5.6, 11.17], [4.75, 8.23, 12.01], [2.37, 6.85, 12.49], [4.02, 6.97, 13.33], [1.45, 8.23, 13.33], [1.65, 5.37, 13.33], [4.75, 5.48, 14.16], [2.37, 4.11, 14.65], [0.73, 6.74, 15.49], [3.29, 5.48, 15.49], [0.73, 4.22, 15.49], [2.37, 6.85, 16.32], [0.0, 5.48, 16.81], [1.65, 5.6, 17.64], [3.83, 6.85, 17.64], [1.65, 8.11, 17.64], [4.74, 8.23, 18.46], [2.36, 6.86, 18.96], [3.07, 5.42, 19.83], [3.29, 8.23, 19.84], [0.7, 6.94, 19.8], [4.71, 5.47, 20.7], [2.33, 4.13, 21.08], [3.94, 4.28, 21.96], [1.41, 5.46, 22.04], [4.01, 6.77, 22.04], [2.31, 6.89, 22.61], [0.0, 10.97, 6.65], [0.8, 9.49, 6.84], [0.87, 12.4, 6.84], [3.07, 11.01, 6.84], [2.37, 9.6, 7.73], [2.37, 12.34, 7.99], [1.64, 8.31, 8.99], [3.85, 9.6, 8.99], [1.63, 10.88, 8.99], [0.0, 10.97, 9.87], [2.37, 9.6, 10.32], [0.73, 12.23, 11.17], [3.29, 10.97, 11.17], [0.73, 9.71, 11.17], [2.37, 12.34, 12.01], [0.0, 10.97, 12.49], [1.65, 11.08, 13.33], [3.83, 12.34, 13.33], [4.02, 9.49, 13.33], [2.37, 9.6, 14.16], [0.0, 8.23, 14.65], [3.1, 10.86, 15.49], [0.92, 9.6, 15.49], [3.1, 8.34, 15.49], [4.75, 10.97, 16.32], [2.37, 9.6, 16.81], [4.02, 9.71, 17.64], [1.45, 10.97, 17.64], [4.02, 12.23, 17.64], [2.38, 12.35, 18.47], [0.02, 10.97, 18.94], [0.73, 9.49, 19.82], [0.93, 12.34, 19.81], [3.18, 11.05, 19.85], [2.38, 9.57, 20.77], [0.02, 8.17, 21.06], [1.61, 8.29, 21.9], [3.98, 9.44, 22.14], [1.77, 10.9, 21.86], [0.13, 10.93, 22.27], [2.38, 15.08, 6.65], [3.18, 13.61, 6.84], [3.25, 0.06, 6.84], [0.7, 15.12, 6.84], [0.0, 13.71, 7.73], [0.0, 16.45, 7.99], [4.01, 12.43, 8.99], [1.48, 13.71, 8.99], [4.01, 14.99, 8.99], [2.37, 15.08, 9.87], [4.75, 13.71, 10.32], [3.1, 16.34, 11.17], [0.92, 15.08, 11.17], [3.1, 13.82, 11.17], [4.75, 16.45, 12.01], [2.37, 15.08, 12.49], [4.02, 15.19, 13.33], [1.45, 16.45, 13.33], [1.65, 13.6, 13.33], [4.75, 13.71, 14.16], [2.37, 12.34, 14.65], [0.73, 14.97, 15.49], [3.29, 13.71, 15.49], [0.73, 12.45, 15.49], [2.37, 15.08, 16.32], [0.0, 13.71, 16.81], [1.65, 13.82, 17.64], [3.83, 15.08, 17.64], [1.65, 16.34, 17.64], [4.75, 0.0, 18.46], [2.37, 15.09, 18.97], [3.17, 13.6, 19.84], [3.26, 16.44, 19.81], [0.71, 15.17, 19.81], [0.06, 13.73, 20.78], [2.43, 12.36, 21.07], [4.0, 12.44, 22.1], [1.53, 13.67, 21.91], [4.01, 15.13, 22.13], [2.27, 15.09, 22.58], [4.42, 14.84, 33.91], [0.86, 13.23, 34.31], [3.25, 13.23, 34.3], [2.05, 13.42, 32.61], [3.18, 15.06, 32.47], [0.92, 15.06, 32.46], [4.42, 15.24, 30.86], [0.88, 13.6, 30.9], [3.21, 13.6, 30.9], [2.04, 13.77, 29.26], [3.23, 15.42, 29.26], [0.86, 15.42, 29.26], [4.42, 15.51, 27.6], [0.87, 13.87, 27.59], [3.2, 13.89, 27.58], [2.01, 14.01, 25.86], [3.31, 15.6, 25.9], [0.85, 15.64, 25.94], [4.5, 15.8, 24.24], [0.78, 14.07, 24.27], [3.19, 14.16, 24.26], [4.42, 11.54, 33.91], [0.86, 9.94, 34.31], [3.25, 9.94, 34.3], [2.05, 10.13, 32.61], [3.18, 11.77, 32.47], [0.92, 11.77, 32.46], [4.42, 11.95, 30.86], [0.88, 10.31, 30.9], [3.21, 10.31, 30.9], [2.04, 10.48, 29.26], [3.23, 12.13, 29.26], [0.86, 12.13, 29.26], [4.39, 12.25, 27.64], [0.83, 10.59, 27.62], [3.18, 10.59, 27.58], [1.96, 10.7, 25.93], [3.14, 12.34, 26.01], [0.8, 12.37, 25.96], [4.27, 12.51, 24.44], [0.57, 10.84, 24.06], [3.13, 10.8, 24.3], [4.42, 8.25, 33.91], [0.86, 6.65, 34.31], [3.25, 6.65, 34.3], [2.05, 6.84, 32.61], [3.18, 8.48, 32.47], [0.92, 8.48, 32.46], [4.42, 8.66, 30.86], [0.88, 7.02, 30.9], [3.21, 7.02, 30.9], [2.04, 7.19, 29.26], [3.23, 8.84, 29.26], [0.86, 8.84, 29.26], [4.39, 8.94, 27.61], [0.89, 7.34, 27.53], [3.19, 7.33, 27.52], [2.03, 7.35, 25.72], [3.15, 9.06, 25.97], [0.81, 9.02, 25.93], [4.29, 9.14, 24.39], [0.78, 7.41, 24.15], [3.21, 7.44, 24.18], [4.42, 4.96, 33.91], [0.86, 3.36, 34.31], [3.25, 3.36, 34.3], [2.05, 3.55, 32.61], [3.18, 5.19, 32.47], [0.92, 5.19, 32.46], [4.42, 5.37, 30.86], [0.88, 3.73, 30.9], [3.21, 3.73, 30.9], [2.04, 3.9, 29.26], [3.23, 5.54, 29.26], [0.86, 5.54, 29.26], [4.43, 5.72, 27.52], [0.88, 4.08, 27.64], [3.26, 4.07, 27.66], [2.12, 4.21, 25.98], [3.35, 5.8, 25.72], [0.82, 5.75, 25.75], [4.63, 5.52, 23.85], [0.95, 3.92, 24.33], [3.4, 4.02, 24.42], [4.42, 1.67, 33.91], [0.86, 0.07, 34.31], [3.25, 0.07, 34.3], [2.05, 0.26, 32.61], [3.18, 1.9, 32.47], [0.92, 1.9, 32.46], [4.42, 2.08, 30.86], [0.88, 0.44, 30.9], [3.21, 0.44, 30.9], [2.04, 0.61, 29.26], [3.23, 2.25, 29.26], [0.86, 2.25, 29.26], [4.44, 2.4, 27.74], [0.87, 0.71, 27.64], [3.27, 0.71, 27.66], [2.11, 0.76, 26.01], [3.1, 2.48, 26.24], [1.13, 2.48, 26.29], [4.52, 2.49, 24.99], [0.92, 0.98, 24.41], [3.33, 0.97, 24.42]], "relaxed_positions_A": [[0.0, 2.74, 6.65], [0.8, 1.27, 6.84], [0.87, 4.17, 6.84], [3.07, 2.78, 6.84], [2.37, 1.37, 7.73], [2.37, 4.11, 7.99], [1.64, 0.09, 8.99], [3.85, 1.37, 8.99], [1.63, 2.65, 8.99], [0.0, 2.74, 9.87], [2.37, 1.37, 10.32], [0.73, 4.0, 11.17], [3.29, 2.74, 11.17], [0.73, 1.48, 11.17], [2.37, 4.11, 12.01], [0.0, 2.74, 12.49], [1.65, 2.85, 13.33], [3.83, 4.11, 13.33], [4.02, 1.26, 13.33], [2.37, 1.37, 14.16], [0.0, 0.0, 14.65], [3.1, 2.63, 15.49], [0.92, 1.37, 15.49], [3.1, 0.11, 15.49], [4.75, 2.74, 16.32], [2.37, 1.37, 16.81], [4.02, 1.48, 17.64], [1.45, 2.74, 17.64], [4.02, 4.0, 17.64], [2.37, 4.1, 18.48], [4.74, 2.74, 18.97], [0.74, 1.25, 19.78], [0.89, 4.15, 19.8], [3.1, 2.87, 19.8], [2.34, 1.38, 20.81], [4.71, 0.02, 21.03], [1.48, 0.05, 22.0], [3.84, 1.34, 21.86], [1.62, 2.71, 21.86], [4.73, 2.72, 22.4], [2.38, 6.86, 6.65], [3.18, 5.38, 6.84], [3.25, 8.29, 6.84], [0.7, 6.89, 6.84], [0.0, 5.48, 7.73], [0.0, 8.23, 7.99], [4.01, 4.2, 8.99], [1.48, 5.48, 8.99], [4.01, 6.76, 8.99], [2.37, 6.85, 9.87], [4.75, 5.48, 10.32], [3.1, 8.11, 11.17], [0.92, 6.85, 11.17], [3.1, 5.6, 11.17], [4.75, 8.23, 12.01], [2.37, 6.85, 12.49], [4.02, 6.97, 13.33], [1.45, 8.23, 13.33], [1.65, 5.37, 13.33], [4.75, 5.48, 14.16], [2.37, 4.11, 14.65], [0.73, 6.74, 15.49], [3.29, 5.48, 15.49], [0.73, 4.22, 15.49], [2.37, 6.85, 16.32], [0.0, 5.48, 16.81], [1.65, 5.6, 17.64], [3.83, 6.85, 17.64], [1.65, 8.11, 17.64], [4.74, 8.23, 18.47], [2.36, 6.86, 18.96], [3.07, 5.41, 19.83], [3.28, 8.22, 19.83], [0.7, 6.93, 19.81], [4.71, 5.47, 20.7], [2.33, 4.14, 21.09], [3.95, 4.28, 21.96], [1.41, 5.48, 22.07], [3.99, 6.76, 22.05], [2.31, 6.93, 22.69], [0.0, 10.97, 6.65], [0.8, 9.49, 6.84], [0.87, 12.4, 6.84], [3.07, 11.01, 6.84], [2.37, 9.6, 7.73], [2.37, 12.34, 7.99], [1.64, 8.31, 8.99], [3.85, 9.6, 8.99], [1.63, 10.88, 8.99], [0.0, 10.97, 9.87], [2.37, 9.6, 10.32], [0.73, 12.23, 11.17], [3.29, 10.97, 11.17], [0.73, 9.71, 11.17], [2.37, 12.34, 12.01], [0.0, 10.97, 12.49], [1.65, 11.08, 13.33], [3.83, 12.34, 13.33], [4.02, 9.49, 13.33], [2.37, 9.6, 14.16], [0.0, 8.23, 14.65], [3.1, 10.86, 15.49], [0.92, 9.6, 15.49], [3.1, 8.34, 15.49], [4.75, 10.97, 16.32], [2.37, 9.6, 16.81], [4.02, 9.71, 17.64], [1.45, 10.97, 17.64], [4.02, 12.23, 17.64], [2.38, 12.34, 18.48], [0.02, 10.97, 18.95], [0.73, 9.48, 19.82], [0.92, 12.35, 19.81], [3.17, 11.05, 19.86], [2.36, 9.56, 20.8], [0.0, 8.16, 21.07], [1.57, 8.29, 21.93], [3.92, 9.43, 22.07], [1.72, 10.91, 21.86], [0.05, 10.93, 22.21], [2.38, 15.08, 6.65], [3.18, 13.61, 6.84], [3.25, 0.06, 6.84], [0.7, 15.12, 6.84], [0.0, 13.71, 7.73], [0.0, 16.45, 7.99], [4.01, 12.43, 8.99], [1.48, 13.71, 8.99], [4.01, 14.99, 8.99], [2.37, 15.08, 9.87], [4.75, 13.71, 10.32], [3.1, 16.34, 11.17], [0.92, 15.08, 11.17], [3.1, 13.82, 11.17], [4.75, 16.45, 12.01], [2.37, 15.08, 12.49], [4.02, 15.19, 13.33], [1.45, 16.45, 13.33], [1.65, 13.6, 13.33], [4.75, 13.71, 14.16], [2.37, 12.34, 14.65], [0.73, 14.97, 15.49], [3.29, 13.71, 15.49], [0.73, 12.45, 15.49], [2.37, 15.08, 16.32], [0.0, 13.71, 16.81], [1.65, 13.82, 17.64], [3.83, 15.08, 17.64], [1.65, 16.34, 17.64], [4.74, 0.0, 18.47], [2.37, 15.08, 18.98], [3.15, 13.61, 19.84], [3.25, 16.44, 19.82], [0.7, 15.17, 19.82], [0.04, 13.73, 20.8], [2.4, 12.36, 21.08], [3.98, 12.48, 22.05], [1.52, 13.68, 21.93], [4.0, 15.15, 22.15], [2.27, 15.08, 22.63], [4.52, 14.7, 33.95], [0.95, 13.1, 34.34], [3.34, 13.09, 34.33], [2.14, 13.29, 32.65], [3.27, 14.92, 32.5], [1.01, 14.93, 32.5], [4.51, 15.11, 30.9], [0.98, 13.47, 30.93], [3.3, 13.47, 30.93], [2.14, 13.64, 29.3], [3.32, 15.28, 29.3], [0.95, 15.28, 29.3], [4.51, 15.44, 27.62], [0.97, 13.82, 27.6], [3.27, 13.83, 27.59], [2.09, 14.02, 25.86], [3.39, 15.61, 25.89], [0.9, 15.64, 25.92], [4.54, 15.9, 24.21], [0.83, 14.15, 24.28], [3.3, 14.14, 24.25], [4.52, 11.41, 33.95], [0.95, 9.81, 34.34], [3.34, 9.8, 34.33], [2.14, 10.0, 32.65], [3.27, 11.63, 32.5], [1.01, 11.64, 32.5], [4.51, 11.82, 30.9], [0.98, 10.18, 30.93], [3.3, 10.18, 30.93], [2.14, 10.35, 29.3], [3.32, 11.99, 29.3], [0.95, 11.99, 29.3], [4.48, 12.21, 27.67], [0.92, 10.54, 27.65], [3.28, 10.54, 27.63], [2.06, 10.73, 25.96], [3.26, 12.36, 26.01], [0.89, 12.38, 25.99], [4.4, 12.47, 24.4], [0.88, 10.85, 24.31], [3.21, 10.85, 24.3], [4.52, 8.12, 33.95], [0.95, 6.52, 34.34], [3.34, 6.51, 34.33], [2.14, 6.71, 32.65], [3.27, 8.34, 32.5], [1.01, 8.35, 32.5], [4.51, 8.53, 30.9], [0.98, 6.89, 30.93], [3.3, 6.89, 30.93], [2.14, 7.06, 29.3], [3.32, 8.7, 29.3], [0.95, 8.7, 29.3], [4.49, 8.89, 27.64], [0.97, 7.26, 27.55], [3.29, 7.25, 27.53], [2.12, 7.37, 25.75], [3.28, 9.06, 25.98], [0.88, 9.03, 25.95], [4.41, 9.29, 24.38], [0.85, 7.37, 24.16], [3.23, 7.63, 24.17], [4.52, 4.83, 33.95], [0.95, 3.23, 34.34], [3.34, 3.22, 34.33], [2.14, 3.42, 32.65], [3.27, 5.05, 32.5], [1.01, 5.06, 32.5], [4.51, 5.24, 30.9], [0.98, 3.6, 30.93], [3.3, 3.6, 30.93], [2.14, 3.77, 29.3], [3.32, 5.41, 29.3], [0.95, 5.41, 29.3], [4.53, 5.62, 27.53], [0.97, 3.97, 27.69], [3.34, 3.97, 27.71], [2.18, 4.2, 26.06], [3.4, 5.81, 25.78], [0.92, 5.77, 25.8], [4.68, 5.46, 23.82], [1.08, 3.96, 24.36], [3.38, 4.05, 24.42], [4.52, 1.54, 33.95], [0.95, -0.06, 34.34], [3.34, -0.07, 34.33], [2.14, 0.13, 32.65], [3.27, 1.76, 32.5], [1.01, 1.77, 32.5], [4.51, 1.95, 30.9], [0.98, 0.3, 30.93], [3.3, 0.31, 30.93], [2.14, 0.48, 29.3], [3.32, 2.12, 29.3], [0.95, 2.12, 29.3], [4.52, 2.31, 27.78], [0.97, 0.63, 27.67], [3.32, 0.63, 27.68], [2.18, 0.78, 25.99], [3.16, 2.45, 26.3], [1.17, 2.45, 26.32], [4.56, 2.6, 25.02], [0.94, 1.09, 24.4], [3.37, 1.09, 24.42]], "largest_force_eV_per_A": 0.066}, "run_times": ["structure search with the learned potential PET-MAD and D3 (265 atoms): 1,071 s on 16 vCPUs (AMD EPYC).", "r²SCAN+rVV10 potentials and edges of a bulk crystal in our DFT code (10 atoms): 8 s on 16 vCPUs (AMD EPYC).", "HSE06 band edges of a bulk crystal in our DFT code (10 atoms): 20 s on 16 vCPUs (Intel Xeon).", "r²SCAN+rVV10 relaxation of a slab in our DFT code, 3 runs (105 to 265 atoms): 191 to 1,097 s each on 16 vCPUs (AMD EPYC, Intel Xeon).", "r²SCAN+rVV10 single point of a slab in our DFT code, 3 runs (105 to 265 atoms): 86 to 747 s each on 16 vCPUs (AMD EPYC, Intel Xeon)."]}